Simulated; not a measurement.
{"subject": "Segregation of Bi to the Σ11 (332)[1-10] symmetric tilt boundary of Mo (bcc)", "series": ["Guests at the Σ11 (332)[1-10] symmetric tilt boundary of Mo (bcc), in which the guest changes", "Bi at the grain boundaries of Mo (bcc), in which the boundary changes", "Bi at the Σ11 (332)[1-10] symmetric tilt boundary of bcc metals, in which the host changes"], "method": "Plane-wave PAW r²SCAN, at a cutoff of 450 eV, with no spin–orbit coupling, zero-point energy or entropy. The periodic cell has 152 sites and one guest for every 0.93 nm² of the boundary, 10.3 Å from its images. Its size is fixed, and its second boundary, whose atoms are held, is 13.0 Å away. The learned potential PET-MAD proposed forms at the boundary from 21 starts. r²SCAN relaxed 6 of those forms, mostly the likeliest to be lowest. The perfect crystal, in a cell of 128 sites, was searched likewise. The starts had the guest both on sites and in holes, and an atom that it replaces goes to the perfect crystal. A guest beside a vacancy wasn't tried, and a large one may lie lower there. Relaxations ran to 0.015 eV/Å, looser than the program's default, on 4 k-points with a Gaussian smearing of 0.25 eV. Each energy is a single point on 24 k-points, at a smearing of 0.15 eV, with a search for lower electronic states, extrapolated to no smearing. In those the program solves a few k-points and interpolates to the rest, which isn't its default, and the search's trials take a coarser mesh. The other cells' meshes are about as dense. The other methods are such single points on r²SCAN's lowest structures, scaled to their own volume of Mo: PBEsol (300 eV, lengths × 0.9932) and RPBE (300 eV, lengths × 1.008). Neighbours are an element's atoms up to 1.25 times as far as its nearest. A segregation energy is a form's energy less that of the guest's lowest form in the perfect crystal, so a negative one means that the boundary binds it. Whether the guest would dissolve or precipitate isn't tested.", "known_errors": "In our tests on 14 cases in metals, twice the area moved the lowest segregation energy by 0.04 eV on average (6% of the mean size, and at most 0.20 eV), and the change in the work of separation by 0.05 eV on average (5% of the mean size, and at most 0.39 eV). Harder searches on other potentials found a form over 0.05 eV lower, in the bulk or at the boundary, in none of 40 random cases, and on the faces in 1 of 40.", "lab_check": "This sort missed its lab check, of segregation energies in metals. Differences between guests' enthalpies in one metal were off by 0.43 eV, or 139% of their measured size. The median of three of our higher-energy boundaries stood for a polycrystal. Ours is the lowest site's energy at 0 K, while a measurement is made hot, and averages over many sites.", "clean_boundary": {"method": "r²SCAN", "crystal": "bcc", "sigma": 11, "disorientation_deg": 50.48, "energy_J_m2": 1.934, "excess_volume_A": 0.22, "work_of_separation_J_m2": 4.58, "roomiest_hole_radius_A": 2.0, "roomiest_hole_radius_in_the_bulk_A": 1.76, "repeat_in_coincidence_cells": 1, "found_by": "A search of 5,443 trials on interatomic potentials, ranked by the learned PET-MAD, varied the grains' slide, the boundary's number of atoms and its repeat, at the crystal's composition. r²SCAN relaxed the lowest candidates, and this is the lowest of those that ended soundly, or the simplest that ties with it. Another form lies within 3% of its energy."}, "in_the_perfect_crystal": [{"form": "in place of Mo", "r²SCAN": {"site_without_the_guest": {"neighbours": "14 Mo at a mean 2.91 Å", "Voronoi_volume_A3": 15.6}, "guest_to_neighbours_A": {"Mo": [2.82, 2.82, 2.82, 2.82, 2.82, 2.82, 2.82, 2.82, 3.16, 3.16, 3.16, 3.16, 3.16, 3.16]}, "guest_Voronoi_volume_A3": 16.9, "largest_move_of_the_host_A": 0.09, "guest_Bader_charge_e": -0.39}}], "at_the_boundary": [{"form": "in place of Mo, 1.0 Å from the plane (the roomiest site)", "such_places_per_nm2": 8.59, "r²SCAN": {"site_without_the_guest": {"neighbours": "13 Mo at a mean 2.99 Å", "Voronoi_volume_A3": 17.8}, "guest_to_neighbours_A": {"Mo": [2.78, 2.79, 2.9, 2.9, 2.92, 2.92, 3.05, 3.14, 3.16, 3.24, 3.24, 3.29]}, "guest_Voronoi_volume_A3": 19.2, "largest_move_of_the_host_A": 0.16, "guest_Bader_charge_e": -0.27, "segregation_energy_eV": -1.41}}, {"form": "in place of Mo, 2.5 Å from the plane", "such_places_per_nm2": 8.59, "r²SCAN": {"site_without_the_guest": {"neighbours": "13 Mo at a mean 2.91 Å", "Voronoi_volume_A3": 16.5}, "guest_off_that_site_A": 0.31, "guest_to_neighbours_A": {"Mo": [2.8, 2.81, 2.87, 2.87, 2.91, 2.92, 2.92, 3.05, 3.05, 3.31, 3.33, 3.39, 3.39, 3.45]}, "guest_Voronoi_volume_A3": 19.0, "largest_move_of_the_host_A": 0.72, "guest_Bader_charge_e": -0.3, "segregation_energy_eV": -1.16}}, {"form": "in place of Mo, 0.7 Å from the plane", "such_places_per_nm2": 8.59, "r²SCAN": {"site_without_the_guest": {"neighbours": "12 Mo at a mean 2.84 Å", "Voronoi_volume_A3": 15.6}, "guest_to_neighbours_A": {"Mo": [2.66, 2.73, 2.77, 2.86, 2.86, 2.92, 2.93, 3.04, 3.04, 3.06, 3.07, 3.19]}, "guest_Voronoi_volume_A3": 17.6, "largest_move_of_the_host_A": 0.21, "guest_Bader_charge_e": -0.52, "segregation_energy_eV": -0.72}}, {"form": "in place of Mo, 1.9 Å from the plane", "such_places_per_nm2": 8.59, "r²SCAN": {"site_without_the_guest": {"neighbours": "12 Mo at a mean 2.83 Å", "Voronoi_volume_A3": 15.5}, "guest_to_neighbours_A": {"Mo": [2.65, 2.73, 2.77, 2.85, 2.86, 2.86, 3.0, 3.02, 3.03, 3.12, 3.12, 3.27]}, "guest_Voronoi_volume_A3": 17.8, "largest_move_of_the_host_A": 0.65, "guest_Bader_charge_e": -0.48, "segregation_energy_eV": -0.55}}, {"form": "in place of Mo, 3.8 Å from the plane", "such_places_per_nm2": 8.59, "r²SCAN": {"site_without_the_guest": {"neighbours": "14 Mo at a mean 2.91 Å", "Voronoi_volume_A3": 15.8}, "guest_to_neighbours_A": {"Mo": [2.79, 2.79, 2.8, 2.87, 2.89, 2.89, 2.94, 2.94, 3.01, 3.09, 3.31, 3.31, 3.31, 3.34]}, "guest_Voronoi_volume_A3": 17.9, "largest_move_of_the_host_A": 0.72, "guest_Bader_charge_e": -0.35, "segregation_energy_eV": -0.47}}, {"form": "in place of Mo, 3.1 Å from the plane (the tightest site)", "such_places_per_nm2": 8.59, "r²SCAN": {"site_without_the_guest": {"neighbours": "12 Mo at a mean 2.85 Å", "Voronoi_volume_A3": 15.3}, "guest_to_neighbours_A": {"Mo": [2.72, 2.79, 2.81, 2.81, 2.81, 2.82, 2.84, 2.84, 3.11, 3.12, 3.13, 3.14, 3.33, 3.34]}, "guest_Voronoi_volume_A3": 16.8, "largest_move_of_the_host_A": 0.14, "guest_Bader_charge_e": -0.35, "segregation_energy_eV": 0.15}}], "lowest_form": {"segregation_energy_eV": {"r²SCAN": -1.41, "PBEsol": -1.4, "RPBE": -1.39}, "agreement": "The methods agree on the sign. In r²SCAN, PBEsol and RPBE the boundary binds the guest. They span 0.02 eV, or 1% of the largest."}, "cohesion": {"method": "The cell is parted at the weakest cut that was found for the clean boundary (others may be as weak) by 13 Å of vacuum, with a dipole correction, and relaxed. The change in the work of separation is the guest's energy on the faces less that in its lowest form at the boundary (Rice and Wang's measure), so a positive one strengthens it and a negative one embrittles it. This is ideal brittle parting, with no plasticity, and it matters only as far as the guest gathers there. r²SCAN relaxed 3 of the potential's forms on the faces. Some places that would also draw an added Mo atom out of the perfect crystal aren't counted for an added guest.", "lab_check": "This sort passed its lab check, of the sign of a guest's effect on cohesion in metals. Most of those measurements are loose, and the size of the change is unchecked.", "with_the_guest_in_its_lowest_form_on_or_just_under_either_face": {"form": "in place of Mo, 0.6 Å beyond the outermost plane of a face", "r²SCAN": {"site_without_the_guest": {"neighbours": "7 Mo at a mean 2.78 Å"}, "guest_off_that_site_A": 0.55, "guest_to_neighbours_A": {"Mo": [2.96, 2.96, 2.97, 3.01, 3.25, 3.25, 3.27]}, "largest_move_of_the_host_A": 0.12, "guest_Bader_charge_e": -0.32, "change_in_work_function_eV": 0.03, "segregation_energy_eV": -4.67}, "change_in_work_of_separation_eV_per_guest": {"r²SCAN": -3.27, "PBEsol": -3.15, "RPBE": -3.1}, "at_this_coverage": {"r²SCAN": {"J_m2": -0.56, "percent_of_the_clean_work": -12.3}}, "agreement": "The methods agree on the sign. In r²SCAN, PBEsol and RPBE it lowers the work of separation of the boundary. They span 0.17 eV, or 5% of the largest."}, "with_the_guest_left_where_that_cut_finds_it": {"form": "in place of Mo, 0.3 Å beyond the outermost plane of a face", "r²SCAN": {"site_without_the_guest": {"neighbours": "9 Mo at a mean 2.80 Å"}, "guest_off_that_site_A": 0.96, "guest_to_neighbours_A": {"Mo": [2.88, 2.88, 2.9, 2.9, 3.1, 3.39, 3.43]}, "largest_move_of_the_host_A": 0.06, "guest_Bader_charge_e": -0.39, "change_in_work_function_eV": -0.06, "segregation_energy_eV": -3.62}, "change_in_work_of_separation_eV_per_guest": {"r²SCAN": -2.22, "PBEsol": -2.14, "RPBE": -2.12}, "at_this_coverage": {"r²SCAN": {"J_m2": -0.38, "percent_of_the_clean_work": -8.3}}, "agreement": "The methods agree on the sign. In r²SCAN, PBEsol and RPBE it lowers the work of this parting, which isn't the easiest. They span 0.10 eV, or 5% of the largest."}}, "structure": {"about": "The lowest form at the boundary, relaxed in r²SCAN, in Å, from the guest outwards. The boundary is normal to z.", "cell": [[8.912, 5.225, 0.0], [-8.912, 5.225, 0.0], [0.0, 0.0, 25.967]], "atoms": "Bi 0.00 0.00 0.00; Mo 2.31 -1.55 0.07; Mo -2.31 -1.55 0.07; Mo 2.28 1.13 1.39; Mo -2.28 1.13 1.39; Mo -2.29 1.33 -1.22; Mo 2.29 1.33 -1.22; Mo 0.00 -2.48 -1.77; Mo 0.00 0.40 -3.12; Mo 0.00 2.59 1.82; Mo 0.00 -2.73 1.75; Mo 0.00 0.19 3.24; Mo 0.00 2.76 -1.78; Mo -2.23 -1.03 -2.48; Mo 2.23 -1.03 -2.48; Mo 2.22 -1.25 2.62; Mo -2.22 -1.25 2.62; Mo 2.18 3.69 0.06; Mo -2.19 3.69 0.06; Mo 4.50 -0.16 -0.25; Mo -4.50 -0.16 -0.24; Mo -2.22 -3.90 -1.18; Mo 2.22 -3.90 -1.18; Mo 2.24 1.63 3.89; Mo -2.24 1.63 3.89; Mo 2.24 1.82 -3.81; Mo -2.24 1.82 -3.81; Mo 0.00 -1.99 -4.45; Mo 0.00 -2.20 4.53; Mo 0.00 5.12 -0.23; Mo -4.47 -2.48 -1.74; Mo 4.47 -2.48 -1.74; Mo 4.44 2.55 1.72; Mo -4.45 2.55 1.72; Mo 0.00 3.04 4.51; Mo -4.47 0.37 -3.09; Mo 4.48 0.37 -3.09; Mo 4.45 0.18 3.19; Mo -4.46 0.18 3.19; Mo 0.00 3.24 -4.44; Mo 2.24 -3.41 -3.79; Mo -2.24 -3.41 -3.79; Mo -2.23 -0.55 -5.13; Mo 2.23 -0.55 -5.13; Mo 0.00 -4.83 -3.09; Mo 2.23 -0.77 5.23; Mo -2.23 -0.77 5.23; Mo 2.23 -3.61 3.88; Mo -2.24 -3.61 3.88; Mo 0.00 0.87 -5.78; Mo 0.00 0.66 5.86; Mo 0.00 -5.02 3.17; Mo 4.46 -1.98 -4.44; Mo -4.46 -1.98 -4.44; Mo 4.45 -2.19 4.52; Mo -4.46 -2.19 4.52; Mo 6.67 1.12 1.36; Mo -6.67 1.12 1.36; Mo -6.69 -1.01 -2.45; Mo 6.69 -1.02 -2.45; Mo 2.23 2.30 -6.46; Mo -2.23 2.30 -6.46; Mo 2.23 2.09 6.55; Mo -2.23 2.09 6.55; Mo 0.00 -4.35 -5.79; Mo 6.67 -1.23 2.58; Mo -6.67 -1.23 2.58; Mo 0.00 -1.49 -7.14; Mo 4.46 0.87 -5.80; Mo -4.46 0.87 -5.79; Mo 4.45 0.66 5.88; Mo -4.46 0.66 5.88; Mo 0.00 -1.72 7.22; Mo 2.23 -2.92 -6.46; Mo -2.23 -2.92 -6.46; Mo 0.00 -4.57 5.87; Mo 2.23 -3.14 6.55; Mo -2.23 -3.14 6.55; Mo 0.00 3.51 7.22; Mo 0.00 3.73 -7.14; Mo 2.22 -0.07 -7.78; Mo -2.23 -0.07 -7.78; Mo 2.22 -0.29 7.89; Mo -2.23 -0.29 7.89; Mo 6.69 -0.55 -5.12; Mo -6.69 -0.55 -5.12; Mo 6.69 -0.76 5.22; Mo -6.69 -0.76 5.22; Mo 4.46 -1.49 -7.14; Mo -4.46 -1.49 -7.14; Mo 0.00 1.36 -8.49; Mo 0.00 1.14 8.57; Mo 4.45 -1.72 7.22; Mo -4.46 -1.71 7.22; Mo 0.00 -3.86 -8.49; Mo 0.00 -4.09 8.57; Mo 4.45 1.36 -8.49; Mo -4.46 1.36 -8.49; Mo 2.23 -2.45 -9.12; Mo -2.23 -2.45 -9.13; Mo 4.45 1.14 8.57; Mo -4.46 1.14 8.57; Mo 2.23 2.78 -9.13; Mo -2.23 2.77 -9.13; Mo 2.22 2.56 9.21; Mo -2.23 2.56 9.21; Mo 2.22 -2.67 9.21; Mo -2.23 -2.67 9.21; Mo 0.00 -1.01 -9.82; Mo 0.00 -1.24 9.92; Mo 6.68 -0.07 -7.78; Mo -6.69 -0.07 -7.79; Mo 6.68 -0.29 7.89; Mo -6.69 -0.29 7.89; Mo 2.22 0.43 -10.40; Mo -2.23 0.43 -10.40; Mo 0.00 4.22 -9.82; Mo 0.00 3.99 9.92; Mo 2.22 0.17 10.56; Mo -2.23 0.17 10.56; Mo 4.45 -1.01 -9.82; Mo -4.46 -1.01 -9.82; Mo 4.45 -1.24 9.92; Mo -4.46 -1.24 9.92; Mo 0.00 1.61 11.25; Mo 0.00 1.88 -11.31; Mo 0.00 -3.35 -11.31; Mo 0.00 -3.61 11.25; Mo 2.22 -1.94 -11.62; Mo -2.23 -1.94 -11.62; Mo 4.45 1.61 11.25; Mo -4.46 1.61 11.25; Mo 2.22 -2.19 11.83; Mo -2.23 -2.19 11.83; Mo 2.22 3.29 -11.62; Mo -2.23 3.29 -11.62; Mo 4.45 1.88 -11.31; Mo -4.46 1.88 -11.31; Mo 6.68 0.43 -10.40; Mo -6.69 0.43 -10.40; Mo 2.22 3.04 11.83; Mo -2.23 3.04 11.83; Mo 6.68 0.17 10.55; Mo -6.69 0.17 10.55; Mo 0.00 -0.73 12.74; Mo 2.22 0.68 -12.92; Mo -2.23 0.68 -12.92; Mo 0.00 4.49 12.74; Mo 4.45 -0.73 12.74; Mo -4.46 -0.73 12.74; Mo 6.68 0.68 -12.92; Mo -6.69 0.68 -12.92"}, "run_times": ["relaxations with the learned potential PET-MAD, which propose the guest's sites, 3 runs (128 to 152 atoms): 69 to 153 s each on 16 vCPUs (AMD EPYC, Intel Xeon).", "r²SCAN relaxation, 15 runs (128 to 152 atoms): 174 to 1,443 s each on 8 vCPUs (AMD EPYC, Intel Xeon).", "r²SCAN single point, with a search for lower electronic states, in the DFT code, 7 runs (128 to 152 atoms): 340 to 1,693 s each on 16 vCPUs (AMD EPYC, AMD EPYC 9755, Intel Xeon, Intel Xeon 6975P-C).", "PBEsol stresses of the perfect crystal, for its lattice, in the DFT code (1 atoms): 5 s on 16 vCPUs (AMD EPYC).", "PBEsol single point, with a search for lower electronic states, in the DFT code, 2 runs (128 atoms): 144 to 268 s each on 16 vCPUs (AMD EPYC, Intel Xeon).", "RPBE stresses of the perfect crystal, for its lattice, in the DFT code (1 atoms): 4 s on 16 vCPUs (AMD EPYC).", "RPBE single point, with a search for lower electronic states, in the DFT code, 2 runs (128 atoms): 100 to 184 s each on 16 vCPUs (AMD EPYC).", "r²SCAN single point, with a search for lower electronic states, in the DFT code, 4 runs (152 atoms): 40 to 75 s each on one H100.", "PBEsol single point, with a search for lower electronic states, in the DFT code, 3 runs (152 atoms): 29 to 32 s each on one H100.", "PBEsol single point, with a search for lower electronic states, in the DFT code, 2 runs (152 atoms): 20 to 30 s each on one H200.", "RPBE single point, with a search for lower electronic states, in the DFT code, 3 runs (152 atoms): 22 to 31 s each on one H100.", "RPBE single point, with a search for lower electronic states, in the DFT code, 2 runs (152 atoms): 21 to 26 s each on one H200.", "r²SCAN relaxation (152 atoms): 21 s on one H200.", "r²SCAN relaxation, 3 runs (152 to 153 atoms): 499 to 631 s each on 16 vCPUs (Intel Xeon 6975P-C).", "r²SCAN relaxation (152 atoms): 22 s on one H100.", "r²SCAN single point, with a search for lower electronic states, in the DFT code (152 atoms): 59 s on one H200."]}